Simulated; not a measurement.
{"material": "F-43m SiC(110) on Fd-3m CoCr₂O₄(110)", "family": "junctions of semiconductors and insulators", "design": {"substrate": "CoCr2O4", "film": "SiC", "fit": 1}, "method": "One abrupt interface between two stoichiometric slabs in vacuum, at 0 K, with the film strained to the substrate. Indices are on the axes of each space group's standard setting. Each crystal was relaxed beforehand in r²SCAN+rVV10 in VASP. The learned potential PET-MAD ranked its faces and endings, and with D3 chose the arrangement, and but for magnetic metals and some other magnets set the film's thinning and inner displacements and each slab's far face, which DFT holds as they are. r²SCAN+rVV10 in our DFT code (PAW, 480 eV, dipole correction) relaxed up to 6 Å on each side of the interface, and the same atoms of each slab alone, for up to three pairs of endings. The values are those of the pair with the highest work of separation less the cost of its two cuts, which is the potential's less what the bare slabs gain in DFT. Band edges are those of the unstrained bulk crystals in HSE06, plus any spin–orbit shift from r²SCAN in VASP, lined up by the atoms' potentials in each slab's middle, and followed to the interface along any field there.", "check_against_measurements": {"summary": "The valence offsets were compared with published measurements on 103 pairs, whatever face was measured, and the conduction offsets on 40, many of them derived from measured gaps. They were 0.91 and 0.93 eV off (root mean square). Half of the valence offsets were within 0.38 eV, but 19 missed by over 1 eV, and the worst by 3.9 eV. Sorted afterwards, those with a face that is said to be made neutral by a partly filled plane, or with a warning of a field, did no better than predicting no change, and those with a gap of over 6 eV were about 1.2 eV off. The work and the dipole are unchecked. About a fifth of the library was added after this comparison: most of its magnets, ordered alloys and semimetals, every crystal of over 24 atoms, and those with Pr, Nd or a noble gas.", "properties": {"valence offset": {"bar": "missed, with a mean error in a change of 0.92 eV, against a bar of 0.35 and 1.76 for predicting no change", "least_change_taken_as_resolved": "0.95 eV"}, "conduction offset": {"bar": "missed, with a mean error in a change of 0.70 eV, against a bar of 0.35 and 1.42 for predicting no change", "least_change_taken_as_resolved": "0.95 eV"}}}, "known_limit": "Our DFT code often warns that a k-mesh, which is shifted off Γ, lacks the crystal's symmetry. For 107 bulk crystals with that warning, the HSE06 gaps were within 0.1 eV of VASP's. Its effect on the slabs is untested.", "warnings": ["HSE06 can miss a magnet's gap by over 1 eV. It makes those of iron(III)'s and chromium(III)'s oxides too wide, and those of manganese(II)'s compounds too narrow.", "Nothing tests how far the two crystals would react in time, or whether this interface could be grown. Other faces, endings or oxygen contents can give very different values."], "caution": "Some of these results are doubtful; see the notes after them.", "substrate": {"formula": "CoCr2O4", "space_group": "Fd-3m", "lattice_lengths_A": [8.302, 8.302, 8.302], "face": "(110)", "cells_in_the_ending": 1, "outer_planes_before_relaxing": "CrO₂, Co₂Cr₂O₄ at 1.6 Å, Cr₂O₄ at 3.1 Å (the cut goes through a plane of Cr₂O₄, and leaves it partly filled, with CrO₂)", "on_the_relaxed_bare_face": "each element's outermost atom lies at a depth of 0.0 Å for O, 0.2 Å for Cr and 1.4 Å for Co", "hse06_gap_eV": 3.85, "r2scan_rvv10_gap_without_spin_orbit_coupling_eV": 1.65, "spin_orbit_coupling_included": false, "bare_ionisation_energy_eV": 6.66, "bare_electron_affinity_eV": 2.81}, "film": {"formula": "SiC", "space_group": "F-43m", "lattice_lengths_A": [4.35, 4.35, 4.35], "face": "(110)", "cells_in_the_ending": 1, "outer_planes_before_relaxing": "SiC, SiC at 1.5 Å", "on_the_relaxed_bare_face": "each element's outermost atom lies at a depth of 0.0 Å for C and 0.3 Å for Si", "note": "The lattice lengths are the unstrained crystal's, and the bare levels the strained film's.", "hse06_gap_eV": 2.22, "r2scan_rvv10_gap_without_spin_orbit_coupling_eV": 1.68, "spin_orbit_coupling_included": false, "bare_ionisation_energy_eV": 6.37, "bare_electron_affinity_eV": 4.15}, "fit": "4 cells of SiC(110) on 1 of CoCr₂O₄(110), with [1-10] along [1-10], in 48.7 Å² and 194 atoms; the film is strained by −4.6% and −4.6% in the plane and +1.7% along its normal", "values": {"valence_offset_eV": 1.2, "conduction_offset_eV": -0.43, "work_of_separation_J_per_m2": 2.57, "shortest_distance_across_A": 1.68, "interface_dipole_eV": 0.91, "alignment": "straddling (type I), with the lower conduction edge in SiC and the higher valence edge in SiC"}, "standard_errors": {}, "definitions": {"valence_offset_eV": "The film's valence edge less the substrate's.", "conduction_offset_eV": "The film's conduction edge less the substrate's.", "work_of_separation_J_per_m2": "The energy to part the interface into two relaxed slabs, with the film still strained.", "shortest_distance_across_A": "The shortest distance between an atom of the substrate and one of the film.", "interface_dipole_eV": "How far joining raises the film's levels against the substrate's, from where a common vacuum level puts them."}, "search": ["the learned potential PET-MAD, with D3's dispersion, relaxed 32 placings, and has a work of separation of 2.45 J/m² for this one", "CoCr₂O₄ ends, before relaxing and in one cell of its face, in CrO₂, Co₂Cr₂O₄ at 1.6 Å, Cr₂O₄ at 3.1 Å (the cut goes through a plane of Cr₂O₄, and leaves it partly filled, with CrO₂)", "SiC ends, before relaxing and in one cell of its face, in SiC, SiC at 1.5 Å", "the potential has no spin, and was given Zn in place of Co and Ga in place of Cr"], "other_endings": [], "bonding": "shortest distance across 1.68 Å (Si–O, the film's atom first); contacts within 1.17 times their covalent radii and 0.7 Å of both atoms' shortest: Si–O 4.1 per nm² at 1.68–1.73 Å, C–Cr 4.1 per nm² at 2.14 Å, Si–Cr 2.1 per nm² at 2.38 Å", "magnetism": ["bulk CoCr₂O₄ is ferrimagnetic, with 2.6 µB on Co (opposed) and 2.8 µB on Cr and 3.0 µB for each formula unit, which came lowest from 7 collinear starts in VASP's r²SCAN before it was relaxed, by 5 meV for each magnetic atom; longer and non-collinear orders weren't tried, and the real crystal's may differ", "in our DFT code's spheres, which differ from VASP's, its magnetic atoms nearest the interface have 2.3 µB on Cr, against 2.1 µB on Cr at the bare face; inside the slab they have 2.4 µB on Cr and 2.4 µB on Co", "with spins started as in the bulk, the joined cell has 42.6 µB, and its parts 42.0"], "moments_of_the_structures_atoms_bohr_magnetons": [-0.11, 2.1, 0.07, -2.38, -2.25, 2.28, 2.28, -0.05, -0.05, -0.05, -0.05, -0.06, -0.01, 2.32, 2.37, -0.01, -0.05, -2.36, -2.38, 2.38, 2.38, -0.04, -0.03, -0.04, -0.03, -0.03, -0.03, 2.41, 2.4, -0.03, -0.03, -2.38, -2.38, 2.41, 2.41, -0.03, -0.03, -0.03, -0.03, -0.03, -0.03, 2.41, 2.41, -0.03, -0.03, -2.38, -2.38, 2.41, 2.41, -0.03, -0.03, -0.03, -0.03, -0.03, -0.03, 2.41, 2.41, -0.03, -0.03, -2.38, -2.38, 2.41, 2.41, -0.03, -0.03, -0.03, -0.03, -0.03, -0.04, 2.39, 2.41, -0.04, -0.03, -2.37, -2.39, 2.4, 2.4, -0.04, -0.03, -0.04, -0.03, -0.05, -0.04, 2.37, 2.2, -0.04, -0.03, -2.46, -2.28, 2.45, 2.45, -0.04, -0.13, -0.04, -0.13, -0.0, 2.26, -0.04, 0.0, 0.0, 0.0, 0.0, 0.0, 0.0, -0.0, 0.0, 0.0, 0.0, -0.0, 0.0, 0.0, 0.0, -0.0, 0.0, 0.0, 0.0, 0.0, 0.01, 0.0, -0.0, 0.01, 0.08, -0.0, 0.0, -0.0, 0.0, 0.0, 0.0, -0.0, 0.0, 0.0, 0.0, -0.0, 0.0, 0.0, 0.0, -0.0, 0.0, 0.0, 0.0, -0.0, 0.0, 0.01, 0.01, -0.0, -0.01, 0.0, 0.0, 0.0, 0.0, 0.0, 0.0, 0.0, 0.0, 0.0, 0.0, 0.0, 0.0, 0.0, 0.0, 0.0, 0.0, 0.0, 0.0, 0.0, 0.01, 0.0, 0.01, 0.01, 0.08, -0.0, 0.0, 0.0, 0.0, 0.0, 0.0, -0.0, 0.0, 0.0, 0.0, -0.0, 0.0, 0.0, 0.0, -0.0, 0.0, 0.0, 0.0, 0.0, 0.0, 0.01, 0.02, 0.0, -0.01], "structure": {"cell_A": [[5.871, 0.0, 0.0], [0.0, 8.302, 0.0], [0.0, 0.0, 53.76]], "symbols": "O Cr O Co Co Cr Cr O O O O O O Cr Cr O O Co Co Cr Cr O O O O O O Cr Cr O O Co Co Cr Cr O O O O O O Cr Cr O O Co Co Cr Cr O O O O O O Cr Cr O O Co Co Cr Cr O O O O O O Cr Cr O O Co Co Cr Cr O O O O O O Cr Cr O O Co Co Cr Cr O O O O O Cr O Si C Si C Si C Si C Si C Si C Si C Si C Si C Si C Si C Si C Si C Si C Si C Si C Si C Si C Si C Si C Si C Si C Si C Si C Si C Si C Si C Si C Si C Si C Si C Si C Si C Si C Si C Si C Si C Si C Si C Si C Si C Si C Si C Si C Si C Si C Si C Si C", "substrate_atoms": 98, "positions_from_the_learned_potential_A": [[2.95, 0.71, 7.1], [2.94, 7.32, 7.52], [2.94, 5.43, 7.48], [2.94, 2.01, 8.5], [5.87, 8.1, 9.11], [1.6, 5.07, 8.89], [4.27, 5.06, 8.89], [4.33, 7.07, 8.86], [4.45, 3.24, 8.81], [1.55, 7.08, 8.85], [1.42, 3.24, 8.81], [2.93, 5.31, 10.26], [0.0, 5.11, 10.0], [0.0, 3.06, 10.08], [2.93, 7.27, 10.34], [2.94, 0.91, 10.38], [0.0, 1.13, 10.39], [5.87, 6.18, 11.71], [2.94, 4.06, 11.78], [4.39, 1.07, 11.73], [1.48, 1.07, 11.73], [1.31, 3.02, 11.71], [1.57, 7.36, 11.75], [4.56, 3.02, 11.71], [4.3, 7.36, 11.75], [0.0, 1.13, 13.07], [2.94, 0.95, 13.07], [2.94, 7.26, 13.2], [0.0, 3.11, 13.2], [0.0, 5.1, 13.32], [2.94, 5.28, 13.32], [2.94, 2.08, 14.66], [0.0, 0.0, 14.66], [1.47, 5.19, 14.66], [4.4, 5.19, 14.66], [4.27, 7.17, 14.66], [4.53, 3.2, 14.66], [1.6, 7.17, 14.66], [1.34, 3.2, 14.66], [2.94, 5.28, 16.0], [0.0, 5.1, 16.0], [0.0, 3.11, 16.13], [2.94, 7.26, 16.13], [2.94, 0.95, 16.26], [0.0, 1.13, 16.26], [0.0, 6.23, 17.6], [2.94, 4.15, 17.6], [4.4, 1.04, 17.6], [1.47, 1.04, 17.6], [1.34, 3.02, 17.6], [1.6, 7.36, 17.6], [4.53, 3.02, 17.6], [4.27, 7.36, 17.6], [0.0, 1.13, 18.94], [2.94, 0.95, 18.94], [2.94, 7.26, 19.07], [0.0, 3.11, 19.07], [0.0, 5.1, 19.2], [2.94, 5.28, 19.2], [2.94, 2.08, 20.53], [0.0, 0.0, 20.53], [1.47, 5.19, 20.53], [4.4, 5.19, 20.53], [4.27, 7.17, 20.53], [4.53, 3.2, 20.53], [1.6, 7.17, 20.53], [1.34, 3.2, 20.53], [2.94, 5.28, 21.87], [0.0, 5.1, 21.87], [0.0, 3.11, 22.0], [2.94, 7.26, 22.0], [2.94, 0.95, 22.13], [0.0, 1.13, 22.13], [0.0, 6.21, 23.44], [2.94, 4.09, 23.41], [4.4, 1.06, 23.44], [1.47, 1.06, 23.44], [1.31, 3.02, 23.49], [1.59, 7.37, 23.48], [4.56, 3.02, 23.49], [4.28, 7.37, 23.48], [0.0, 1.09, 24.83], [2.94, 0.93, 24.81], [2.93, 7.28, 24.9], [5.87, 3.06, 25.04], [0.0, 5.27, 25.23], [2.93, 5.32, 25.01], [2.93, 2.2, 26.32], [5.87, 7.99, 26.07], [1.56, 5.11, 26.33], [4.31, 5.11, 26.33], [4.22, 7.12, 26.44], [4.5, 3.29, 26.31], [1.64, 7.11, 26.45], [1.37, 3.29, 26.31], [2.94, 5.12, 27.81], [2.94, 7.56, 27.89], [2.94, 1.07, 27.93], [1.47, 4.01, 46.39], [0.01, 4.89, 46.66], [0.01, 5.87, 45.09], [1.48, 2.78, 45.04], [1.48, 3.81, 43.46], [0.01, 4.88, 43.49], [0.01, 5.88, 41.92], [1.48, 2.8, 41.91], [1.48, 3.8, 40.35], [0.01, 4.88, 40.35], [0.01, 5.88, 38.79], [1.48, 2.8, 38.79], [1.48, 3.8, 37.23], [0.01, 4.88, 37.23], [0.01, 5.88, 35.66], [1.48, 2.8, 35.66], [1.48, 3.8, 34.1], [0.01, 4.88, 34.11], [0.01, 5.91, 32.57], [1.47, 2.78, 32.56], [1.47, 3.8, 30.99], [0.01, 4.91, 31.02], [0.01, 6.06, 29.6], [1.48, 2.9, 29.45], [1.47, 8.17, 46.39], [0.01, 0.74, 46.66], [0.01, 1.72, 45.09], [1.48, 6.94, 45.04], [1.48, 7.96, 43.46], [0.01, 0.73, 43.49], [0.01, 1.73, 41.92], [1.48, 6.95, 41.91], [1.48, 7.95, 40.35], [0.01, 0.73, 40.35], [0.01, 1.73, 38.79], [1.48, 6.95, 38.79], [1.48, 7.95, 37.23], [0.01, 0.73, 37.23], [0.01, 1.73, 35.66], [1.48, 6.95, 35.66], [1.48, 7.96, 34.1], [0.01, 0.72, 34.11], [0.01, 1.7, 32.54], [1.48, 6.97, 32.53], [1.51, 7.95, 30.92], [0.01, 0.69, 30.92], [0.01, 2.03, 29.62], [1.56, 6.86, 29.37], [4.41, 4.01, 46.39], [2.94, 4.89, 46.66], [2.94, 5.87, 45.09], [4.41, 2.78, 45.04], [4.41, 3.81, 43.46], [2.94, 4.88, 43.49], [2.94, 5.88, 41.92], [4.41, 2.8, 41.91], [4.41, 3.8, 40.35], [2.95, 4.88, 40.35], [2.95, 5.88, 38.79], [4.41, 2.8, 38.79], [4.41, 3.8, 37.23], [2.95, 4.88, 37.23], [2.95, 5.88, 35.66], [4.41, 2.8, 35.66], [4.41, 3.8, 34.1], [2.95, 4.88, 34.1], [2.95, 5.89, 32.54], [4.42, 2.78, 32.56], [4.42, 3.8, 30.99], [2.94, 4.83, 31.03], [2.94, 5.66, 29.42], [4.41, 2.9, 29.45], [4.41, 8.17, 46.39], [2.94, 0.74, 46.66], [2.94, 1.72, 45.09], [4.41, 6.94, 45.04], [4.41, 7.96, 43.46], [2.94, 0.73, 43.49], [2.94, 1.73, 41.92], [4.41, 6.95, 41.91], [4.41, 7.95, 40.35], [2.95, 0.73, 40.35], [2.95, 1.73, 38.79], [4.41, 6.95, 38.79], [4.41, 7.95, 37.23], [2.95, 0.73, 37.23], [2.95, 1.73, 35.66], [4.41, 6.95, 35.66], [4.41, 7.96, 34.1], [2.95, 0.73, 34.1], [2.95, 1.72, 32.51], [4.41, 6.97, 32.53], [4.38, 7.95, 30.92], [2.94, 0.75, 30.9], [2.94, 1.92, 29.37], [4.33, 6.86, 29.37]], "relaxed_positions_A": [[2.95, 0.71, 7.1], [2.94, 7.32, 7.52], [2.94, 5.43, 7.48], [2.94, 2.01, 8.5], [5.87, 8.1, 9.11], [1.6, 5.07, 8.89], [4.27, 5.06, 8.89], [4.33, 7.07, 8.86], [4.45, 3.24, 8.81], [1.55, 7.08, 8.85], [1.42, 3.24, 8.81], [2.93, 5.31, 10.26], [0.0, 5.11, 10.0], [0.0, 3.06, 10.08], [2.93, 7.27, 10.34], [2.94, 0.91, 10.38], [0.0, 1.13, 10.39], [5.87, 6.18, 11.71], [2.94, 4.06, 11.78], [4.39, 1.07, 11.73], [1.48, 1.07, 11.73], [1.31, 3.02, 11.71], [1.57, 7.36, 11.75], [4.56, 3.02, 11.71], [4.3, 7.36, 11.75], [0.0, 1.13, 13.07], [2.94, 0.95, 13.07], [2.94, 7.26, 13.2], [0.0, 3.11, 13.2], [0.0, 5.1, 13.32], [2.94, 5.28, 13.32], [2.94, 2.08, 14.66], [0.0, 0.0, 14.66], [1.47, 5.19, 14.66], [4.4, 5.19, 14.66], [4.27, 7.17, 14.66], [4.53, 3.2, 14.66], [1.6, 7.17, 14.66], [1.34, 3.2, 14.66], [2.94, 5.28, 16.0], [0.0, 5.1, 16.0], [0.0, 3.11, 16.13], [2.94, 7.26, 16.13], [2.94, 0.95, 16.26], [0.0, 1.13, 16.26], [0.0, 6.23, 17.6], [2.94, 4.15, 17.6], [4.4, 1.04, 17.6], [1.47, 1.04, 17.6], [1.34, 3.02, 17.6], [1.6, 7.36, 17.6], [4.53, 3.02, 17.6], [4.27, 7.36, 17.6], [0.0, 1.13, 18.94], [2.94, 0.95, 18.94], [2.94, 7.26, 19.07], [0.0, 3.11, 19.07], [0.0, 5.1, 19.2], [2.94, 5.28, 19.2], [2.94, 2.08, 20.53], [0.0, 0.0, 20.53], [1.47, 5.19, 20.53], [4.4, 5.19, 20.53], [4.27, 7.17, 20.53], [4.53, 3.2, 20.53], [1.6, 7.17, 20.53], [1.34, 3.2, 20.53], [2.94, 5.28, 21.87], [0.0, 5.1, 21.87], [0.0, 3.11, 22.0], [2.94, 7.26, 22.0], [2.94, 0.95, 22.13], [0.0, 1.13, 22.13], [0.0, 6.22, 23.47], [2.94, 4.14, 23.49], [4.4, 1.05, 23.46], [1.47, 1.05, 23.46], [1.33, 3.02, 23.45], [1.59, 7.36, 23.46], [4.54, 3.02, 23.45], [4.28, 7.36, 23.46], [0.0, 1.14, 24.81], [2.94, 0.95, 24.8], [2.94, 7.26, 24.91], [5.87, 3.11, 24.99], [0.0, 5.11, 25.11], [2.94, 5.29, 25.07], [2.94, 2.2, 26.38], [5.87, 8.12, 26.17], [1.47, 5.14, 26.41], [4.41, 5.14, 26.4], [4.26, 7.17, 26.34], [4.46, 3.26, 26.22], [1.61, 7.17, 26.35], [1.42, 3.26, 26.22], [2.94, 5.29, 27.79], [2.94, 7.43, 27.82], [2.94, 1.01, 27.9], [1.47, 4.0, 46.39], [0.0, 4.88, 46.66], [0.0, 5.86, 45.09], [1.47, 2.77, 45.03], [1.47, 3.79, 43.46], [0.0, 4.87, 43.48], [0.0, 5.86, 41.92], [1.47, 2.79, 41.91], [1.47, 3.79, 40.35], [0.01, 4.86, 40.35], [0.01, 5.87, 38.79], [1.47, 2.79, 38.79], [1.47, 3.79, 37.22], [0.01, 4.86, 37.22], [0.01, 5.87, 35.66], [1.47, 2.79, 35.66], [1.47, 3.79, 34.09], [0.01, 4.87, 34.09], [0.01, 5.89, 32.53], [1.46, 2.77, 32.53], [1.45, 3.79, 30.96], [0.0, 4.9, 30.97], [0.01, 5.98, 29.46], [1.48, 2.86, 29.39], [1.47, 8.15, 46.39], [0.0, 0.73, 46.66], [0.0, 1.71, 45.09], [1.47, 6.92, 45.03], [1.47, 7.94, 43.46], [0.0, 0.72, 43.48], [0.0, 1.71, 41.92], [1.47, 6.94, 41.91], [1.47, 7.94, 40.35], [0.01, 0.71, 40.35], [0.01, 1.71, 38.79], [1.47, 6.94, 38.79], [1.47, 7.94, 37.22], [0.01, 0.71, 37.22], [0.01, 1.71, 35.66], [1.47, 6.94, 35.66], [1.48, 7.94, 34.09], [0.01, 0.7, 34.1], [0.01, 1.69, 32.54], [1.48, 6.95, 32.51], [1.49, 7.93, 30.9], [0.01, 0.68, 30.92], [0.01, 1.97, 29.61], [1.54, 6.89, 29.34], [4.4, 4.0, 46.39], [2.94, 4.88, 46.66], [2.94, 5.86, 45.09], [4.41, 2.77, 45.03], [4.41, 3.79, 43.46], [2.94, 4.87, 43.48], [2.94, 5.86, 41.92], [4.41, 2.79, 41.91], [4.41, 3.79, 40.35], [2.94, 4.86, 40.35], [2.94, 5.87, 38.79], [4.41, 2.79, 38.79], [4.41, 3.79, 37.22], [2.94, 4.86, 37.22], [2.94, 5.87, 35.66], [4.41, 2.79, 35.66], [4.41, 3.79, 34.09], [2.94, 4.86, 34.09], [2.94, 5.87, 32.54], [4.42, 2.77, 32.53], [4.43, 3.79, 30.96], [2.94, 4.8, 31.02], [2.94, 5.72, 29.47], [4.4, 2.86, 29.39], [4.4, 8.15, 46.39], [2.94, 0.73, 46.66], [2.94, 1.71, 45.09], [4.41, 6.92, 45.03], [4.41, 7.94, 43.46], [2.94, 0.72, 43.48], [2.94, 1.71, 41.92], [4.41, 6.94, 41.91], [4.41, 7.94, 40.35], [2.94, 0.71, 40.35], [2.94, 1.71, 38.79], [4.41, 6.94, 38.79], [4.41, 7.94, 37.22], [2.94, 0.71, 37.22], [2.94, 1.71, 35.66], [4.41, 6.94, 35.66], [4.4, 7.94, 34.09], [2.94, 0.72, 34.08], [2.94, 1.71, 32.5], [4.4, 6.95, 32.51], [4.39, 7.93, 30.9], [2.94, 0.72, 30.89], [2.94, 1.84, 29.36], [4.34, 6.89, 29.34]], "largest_force_eV_per_A": 0.041}, "notes_on_the_results": {"warnings": ["The slab of CoCr₂O₄ carries a field, by which its levels are put 0.20 eV higher at the interface than in its middle. The values are less sure for that.", "Alone, the slab of CoCr₂O₄ has states deep in its gap, as a face that isn't fully reconstructed does. Its bare levels, the dipole and the work may therefore be far from a real surface's, and so may the line-up where the crystals hardly bond.", "The joined cell has next to no gap in r²SCAN, so the offsets depend on how the states there are filled."]}, "run_times": ["structure search with the learned potential PET-MAD and D3 (194 atoms): 873 s on 16 vCPUs (AMD EPYC).", "r²SCAN+rVV10 potentials and edges of a bulk crystal in our DFT code, 2 runs (2 to 14 atoms): 6 to 11 s each on 16 vCPUs (AMD EPYC, Intel Xeon).", "HSE06 band edges of a bulk crystal in our DFT code, 2 runs (2 to 14 atoms): 8 to 33 s each on 16 vCPUs (AMD EPYC, Intel Xeon).", "r²SCAN+rVV10 relaxation of a slab in our DFT code, 5 runs (96 to 194 atoms): 57 to 5,449 s each on 16 vCPUs (AMD EPYC, Intel Xeon).", "r²SCAN+rVV10 single point of a slab in our DFT code (194 atoms): 1,037 s on 60 vCPUs (Intel Xeon).", "r²SCAN+rVV10 single point of a slab in our DFT code, 2 runs (96 to 98 atoms): 124 to 588 s each on 16 vCPUs (AMD EPYC, Intel Xeon)."]}